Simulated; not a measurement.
{"formula": "GdBiO4", "space_group": "C2/c", "property": "magnetic ordering temperature, exchange couplings and magnons", "method": {"name": "r²SCAN fit to collinear orders' energies, with a classical Monte Carlo", "program": "The DFT code and UppASD 6.0.2", "known_error": "Our tests had too few crystals with such spins to give its error."}, "notes": ["These values belong to the calculated collinear order, which may well not be the real one, and another order would have others.", "The couplings are from the energies of collinear orders, with the relaxed crystal held. 19 runs were made, in cells of up to 24 atoms. The k-meshes have 30 to 60 points.", "The model leaves out anisotropy, which can hold a collinear order against a small gain.", "The Curie–Weiss temperature is much rougher than an ordering temperature, and can have the wrong sign where couplings compete.", "A coupling's neighbours are the number of such pairs that an atom of its first site has, on average.", "With the same couplings, quantum spins S would have mean-field and Curie–Weiss temperatures (S + 1)/S times as large as these classical ones.", "The model leaves out the spins' dipolar energy, which matters where they order at a few kelvin.", "The values leave out spin–orbit coupling.", "The remaining notes are on the crystal's structure and ground state.", "The gap in r²SCAN is typically 20 to 30% too narrow, by our tests.", "r²SCAN can choose the wrong magnetic order, or give one to a crystal that really has none."], "caution": "Some of these results are doubtful; see the notes after them.", "structure": {"cell": {"a": 7.266, "b": 11.215, "c": 5.268, "beta": 130.62}, "sites": [["Gd", "4e", 0, 0.1359, 0.25], ["Bi", "4e", 0, 0.6015, 0.25], ["O", "8f", 0.1711, 0.2831, 0.6673], ["O", "8f", 0.2429, 0.4719, 0.2311]], "relaxed_in": "r²SCAN", "starting_structure": "a guess, made by putting other elements into another crystal's structure, and relaxing or resizing it with learned potentials"}, "values": {"neel_temperature_K": null, "mean_field_temperature_K": null, "curie_weiss_temperature_K": -4.8, "model_keeps_the_order": false, "magnon_bandwidth_meV": null, "mean_spins_with_what_they_induce_μB": {"Gd": 7.0}, "chief_couplings": [{"pair": "Gd–Gd", "distance_Å": 3.77, "neighbours": 2, "spins": "opposed", "J_meV": -0.34}, {"pair": "Gd–Gd", "distance_Å": 4.03, "neighbours": 2, "spins": "opposed", "J_meV": -0.07}, {"pair": "Gd–Gd", "distance_Å": 5.27, "neighbours": 2, "spins": "parallel", "J_meV": -0.04}, {"pair": "Gd–Gd", "distance_Å": 5.54, "neighbours": 2, "spins": "parallel", "J_meV": -0.04}, {"pair": "Gd–Gd", "distance_Å": 6.26, "neighbours": 2, "spins": "opposed", "J_meV": -0.03}, {"pair": "Gd–Gd", "distance_Å": 6.64, "neighbours": 2, "spins": "opposed", "J_meV": -0.04}, {"pair": "Gd–Gd", "distance_Å": 6.68, "neighbours": 4, "spins": "parallel", "J_meV": -0.01}, {"pair": "Gd–Gd", "distance_Å": 6.89, "neighbours": 4, "spins": "parallel", "J_meV": -0.01}, {"pair": "Gd–Gd", "distance_Å": 7.27, "neighbours": 2, "spins": "parallel", "J_meV": -0.03}]}, "ground_state": {"method": "r²SCAN", "program": "dft", "energy_above_hull_meV_per_atom": 6, "magnetic_order": "antiferromagnetic"}, "notes_on_the_results": {"notes": ["They are fitted to E = −Σ J e·e over pairs of unit vectors, so a positive J favours parallel spins. There are 9 couplings, out to 7.3 Å, which take in those of longer bonds. The fit has no separate term for 2 bonds within that reach. The fit misses the energies by 0.00 meV per spin, where those energies span 0.96 meV per spin.", "All of one atom's couplings add up to: Gd +0.65 meV. In such a sum each counts as positive where it favours this order. In the model, parallel spins lie 0.95 meV per spin above this order, with the structure held.", "Cooled in UppASD, the model ends in a spiral or canted state, 0.03 meV per spin below this order. That gain is 7.8% of the cooled state's energy. In that state the Gd–Gd pairs at 5.27 Å that are parallel in this order have a mean cosine of −0.71, and the Gd–Gd pairs at 6.26 Å that are opposed in this order have a mean cosine of +0.54.", "In a classical Monte Carlo (UppASD) the cooled state orders at 1.1 K, against 2.7 K in mean field. Since that state isn't the collinear order that was calculated, neither of its temperatures is given as a value.", "The remaining notes are on the crystal's structure and ground state.", "The crystal lies 6 meV per atom above another structure of this formula, one built by analogy with a form of PrBiO₄, in space group P2_1/c."]}, "run_times": {"this_property": ["r²SCAN single point, 10 runs (spin-polarised): from 19 s (12 atoms, 60 k-points) to 3.6 min (24 atoms, 32 k-points) on 4 vCPUs, summing to 15 min.", "r²SCAN single point, 9 runs (24 atoms, spin-polarised): from 9 s (30 k-points) to 96 s (32 k-points) on 16 vCPUs, summing to 3.9 min.", "UppASD, classical Heisenberg Monte Carlo temperature scan with the model's ground state (2 spins and 22 couplings per cell, supercells of some thousands of spins): 58 s on 16 vCPUs (AMD EPYC).", "Together these used 2.3 vCPU-hours."]}}